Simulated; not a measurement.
{"series": "Adsorption of PH3 on hexagonal La₂O₃(0001)", "what_changes": "how the surface is ended", "about": "These values are gathered from the members' own records, and the series may have further members that aren't given here. A pair of members is compared in the methods that have both. The methods disagree on it if two put it in opposite orders, each by more than any stated margin, and it's otherwise too close to tell if one is within that margin. Signs are counted likewise. A percentage is null where the mean size is within the margin. Agreement between methods doesn't show that they're right.", "quantities": [{"quantity": "adsorption energy, in eV", "methods_and_checks": ["Plane-wave PAW DFT, with one adsorbate in a periodic slab's cell. A learned potential proposed the poses, r²SCAN+rVV10 relaxed the best, and the other functionals took its lowest structure, which they relaxed again on metals and left as it was elsewhere, so another form may be lower in them. Each value is for the lowest structure found in which the adsorbate stays whole, counted from the clean slab and the free adsorbate, and is negative for binding. A member that reacted in every start, or in effect in its lowest structure, is missing. Reactions weren't searched for and no barrier was calculated, so a member with no remark on a lower product may be only metastable too. Members can also differ in their cell, as each one's coverage shows, and unlike surfaces in their slab's thickness and in how fully they're ended."], "members": [{"member": "bare hexagonal La₂O₃(0001)", "note": "0.8 per nm²; P bonded to the surface's La at 3.25 Å; its class is unchecked against measurements", "r²SCAN+rVV10": -0.39, "rev-vdW-DF2": -0.34, "RPBE-D3": -0.33, "HSE06-D3": -0.52, "ωB97M-V": -0.4}, {"member": "fluorinated hexagonal La₂O₃(0001), with 15.0 F per nm²", "note": "0.8 per nm²; P bonded to the surface's La at 3.24 Å; counted from a metastable form of the clean slab; its class is unchecked against measurements", "r²SCAN+rVV10": -0.46, "rev-vdW-DF2": -0.41, "RPBE-D3": -0.37, "HSE06-D3": -0.54, "ωB97M-V": -0.46}, {"member": "hydroxylated hexagonal La₂O₃(0001), with 10.0 OH per nm²", "note": "0.8 per nm²; P bonded to the surface's La at 3.36 Å, with 1 La–O bond of the slab opened; counted from a metastable form of the clean slab; its class is unchecked against measurements", "r²SCAN+rVV10": -0.39, "rev-vdW-DF2": -0.32, "RPBE-D3": -0.34, "HSE06-D3": -0.5, "ωB97M-V": -0.37}], "agreement": {"margin": 0.05, "all methods": {"on_each_member's_sign": {"agree": 3, "disagree": 0}, "on_each_pair's_order": {"agree": 0, "disagree": 0, "too_close_to_tell": 3}}, "rev-vdW-DF2 against r²SCAN+rVV10": {"on_each_member's_sign": {"agree": 3, "disagree": 0}, "on_each_pair's_order": {"agree": 2, "disagree": 0, "too_close_to_tell": 1}, "mean_difference": 0.0567, "mean_absolute_difference_as_percent_of_the_mean_size": 13.7, "mean_absolute_difference_in_changes_between_members_as_percent_of_their_mean_size": null}, "RPBE-D3 against r²SCAN+rVV10": {"on_each_member's_sign": {"agree": 3, "disagree": 0}, "on_each_pair's_order": {"agree": 0, "disagree": 0, "too_close_to_tell": 3}, "mean_difference": 0.0667, "mean_absolute_difference_as_percent_of_the_mean_size": 16.1, "mean_absolute_difference_in_changes_between_members_as_percent_of_their_mean_size": null}, "HSE06-D3 against r²SCAN+rVV10": {"on_each_member's_sign": {"agree": 3, "disagree": 0}, "on_each_pair's_order": {"agree": 0, "disagree": 0, "too_close_to_tell": 3}, "mean_difference": -0.107, "mean_absolute_difference_as_percent_of_the_mean_size": 25.8, "mean_absolute_difference_in_changes_between_members_as_percent_of_their_mean_size": null}, "ωB97M-V against r²SCAN+rVV10": {"on_each_member's_sign": {"agree": 3, "disagree": 0}, "on_each_pair's_order": {"agree": 2, "disagree": 0, "too_close_to_tell": 1}, "mean_difference": 0.00333, "mean_absolute_difference_as_percent_of_the_mean_size": 2.4, "mean_absolute_difference_in_changes_between_members_as_percent_of_their_mean_size": null}}}]}